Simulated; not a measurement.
{"property": "structure and energy of a dislocation's core", "host": "GaAs", "host_structure": "zinc-blende", "dislocation": "90° Shockley partial", "burgers_vector": "1/6⟨112⟩, 2.31 Å long", "line": "⟨110⟩", "glide_plane": "{111}", "form": "glide set, with the single-period reconstruction", "series": "The 90° Shockley partial by host and by form, and the dislocations of GaAs.", "cell": "A periodic cell of 288 atoms, 8.0 Å long along the line, has two straight dislocations of opposite sign, joined by a ribbon of intrinsic stacking fault. Each lies 20 Å from the nearest other, and the cell was strained to cancel its mean stress, except along the line. The two cores are chemically unlike, and can carry opposite charges, which shifts each one's electrostatic potential.", "method": "Plane-wave PAW DFT, at 0 K, with no vibrations or spin–orbit coupling. Every run has a cutoff of 330 eV (the middle of its fade, and below the program's default for many elements), with the DFT code's larger frozen core for As, and Gaussian smearing of 0.01 eV. r²SCAN relaxed the structures, at its own lattice. The values in HSE06 and a dielectric-dependent r²SCAN hybrid (8.6% exact exchange, which is 1/ε∞ in r²SCAN) are single points on those. Each supercell's energy follows the DFT code's search for lower electronic states, magnetic ones included. Forces are under 0.005 eV/Å on a 1×1×2 k-mesh that is shifted by a quarter step. The final energies and bands are on Γ-centred meshes, of 1×1×6 in r²SCAN, and 1×1×4 in HSE06 and the dielectric-dependent r²SCAN hybrid.", "search": "Classical potentials, fitted to other crystals of this sort or to this one, relaxed 708 starts from elasticity, some after heating. DFT relaxed 3 of their low or well-known forms. The learned potential PET-MAD then relaxed 320 random leaps from the lowest, and DFT relaxed 3 of its other forms. Only neutral, stoichiometric cells of this period were tried.", "definition": "Energies are for each Å of one dislocation, as the mean of the two. The excess is over the same atoms in the perfect crystal, and depends on this cell. The core's energy is that less the array's anisotropic elastic energy and the fault's, such that a lone dipole of width d along x has 2 E_core + 2 K ln(d/b) + γd. So it depends on the choice of b as the core's radius. The excess volume is the cell's over the crystal's for the same atoms, at the crystal's length along the line. Forms are compared by the core's energy, with r²SCAN's elastic and fault energies in every method.", "known_errors": "This kind of calculation missed its check against measurements. Only 4 of 11 HSE06 level depths were within a factor of 1.5 (median error 61%), and those of partials in CdTe, ZnSe and GaN, which charge each other in these cells, were 680–850% too deep. r²SCAN matched 9 of 11 imaged forms, no better than guessing, missing AlN's edge and GaN's mixed core. Two spacings in CdTe were 1% and 11% too wide. Energies and bond lengths are unchecked. For the lowest forms of 12 partials and Lomer dislocations, a cell with 1.8 times the atoms changed the core's energy by 0.005 eV/Å (2%) on average, and the array's HSE06 gap by 0.05 eV (5%). Split and metallic cores can change several times as much. In 19 random cases, twice as many leaps from another seed found a lower form twice, by up to 0.015 eV/Å (4%), and once missed the first search's, by 0.07 eV/Å (12%). In 58 tests of r²SCAN, PBEsol and RPBE on small cells, these settings gave forces within 0.5% of those at 600 eV with the default cores.", "doubts": ["Some of these results are doubtful; see the notes after them."], "excess_energy_eV_per_ang": {"r²SCAN": 0.599, "HSE06": 0.619, "dielectric-dependent r²SCAN hybrid": 0.628}, "agreement": "They span 0.029 eV/Å, or 5% of their mean size.", "in_r²SCAN": {"core_energy_eV_per_ang": 0.228, "elastic_energy_eV_per_ang": 0.337, "prefactor_K_eV_per_ang": 0.165, "fault_energy_mJ_per_m2": 53, "excess_volume_ang3_per_ang": 0.1, "crystal": {"lattice_ang": {"a": 5.669}, "stiffness_GPa": {"C11": 117, "C12": 50, "C44": 60}}}, "forms": {"energy_over_r²SCAN's_lowest_form_eV_per_ang": {"glide set, with the double-period reconstruction": {"r²SCAN": 0.0, "HSE06": 0.0, "dielectric-dependent r²SCAN hybrid": 0.0}, "glide set, with the single-period reconstruction": {"r²SCAN": 0.042, "HSE06": 0.061, "dielectric-dependent r²SCAN hybrid": 0.053}}, "agreement": "No method puts another form more than 0.005 eV/Å below r²SCAN's lowest.", "starts_that_gave_no_form_of_their_own": {"glide set, unreconstructed": "It became like the form: glide set, with the single-period reconstruction."}}, "Kohn_Sham_levels": {"about": "In eV above the perfect crystal's valence edge, as the potential at the atoms farthest from the cores places it, and at the mesh's k-points. They include the shifts from the array's strain and its fault. Where has_gap is false, bands overlap or are partly filled. bands has up to four filled and four empty ones that reach into the gap (in a magnetic cell each is one spin's), each as its lowest and highest level, its filling, and at its end nearest mid-gap its shares within 2.3 bonds of the As core and the Ga core (where an even spread gives 0.11).", "r²SCAN": {"crystal's_gap": 0.96, "highest_filled_level": 0.2, "lowest_empty_level": 0.24, "has_gap": true}, "HSE06": {"crystal's_gap": 1.36, "highest_filled_level": 0.39, "lowest_empty_level": 0.39, "has_gap": false, "sum_of_the_moments'_sizes_muB": 0.81, "bands": [[-0.02, 0.05, 1.0, 0.05, 0.21], [-0.01, 0.27, 1.0, 0.0, 0.81], [0.02, 0.28, 1.0, 0.01, 0.68], [0.27, 0.53, 0.5, 0.0, 0.81], [0.27, 0.89, 0.5, 0.03, 0.63], [0.55, 1.01, 0.0, 0.03, 0.66], [0.89, 1.18, 0.0, 0.89, 0.0]]}, "dielectric-dependent r²SCAN hybrid": {"crystal's_gap": 1.37, "highest_filled_level": 0.34, "lowest_empty_level": 0.34, "has_gap": false, "sum_of_the_moments'_sizes_muB": 0.82}}, "structure_in_r²SCAN": {"about": "z is along the line, and y normal to {111}. The atoms nearest to a core are given as element, x, y and z in Å from its middle, and Löwdin charge in e (less the cell's mean). Atoms count as bonded within 1.2 times the crystal's bond, and like ones that share no unlike neighbour within 1.22 times their covalent radii's sum and 1.4 bonds (1.5 if both lack a neighbour). A core is named after the element of most of its oddly bonded atoms.", "cell_ang": [[19.6, -19.71, -0.03], [21.92, 19.71, -0.02], [0.0, 0.0, 8.02]], "As core": {"period_ang": 4.01, "in_8.02_ang_of_line": {"rings_of_3_4_5_or_7_atoms": {"5": 2, "7": 6}, "atoms_without_their_four_usual_neighbours": {"As bonded to 1 As and 3 Ga": 4}}, "shortest_and_longest_bonds_ang": {"Ga–As": [2.4, 2.55], "As–As": [2.71, 2.71]}, "least_and_greatest_bond_angle_deg": [90, 141], "least_and_greatest_Voronoi_volume_percent_over_the_crystal's": [-5.7, 6.2], "electron's_potential_energy_around_it_over_the_far_atoms'_eV": -0.03, "atoms": ["As -0.81 -0.53 1.68 -0.04", "As -0.81 -0.53 5.69 -0.04", "As 1.55 -0.52 0.36 -0.04", "As 1.55 -0.52 4.37 -0.04", "Ga -1.89 0.43 7.77 0.07", "Ga -1.89 0.43 3.76 0.07", "Ga 2.62 0.43 2.30 0.07", "Ga 2.62 0.43 6.31 0.07", "Ga -1.27 -2.92 1.88 0.06", "Ga -1.27 -2.92 5.88 0.06", "As -1.49 2.88 3.95 -0.08", "As -1.49 2.88 7.95 -0.08", "Ga 1.97 -2.92 0.10 0.06", "Ga 1.97 -2.92 4.11 0.06", "As 2.22 2.87 2.09 -0.08", "As 2.22 2.87 6.10 -0.08", "Ga 0.95 3.63 0.06 0.09", "Ga 0.95 3.63 4.06 0.09", "As -0.25 -3.82 7.91 -0.07", "As -0.25 -3.82 3.90 -0.07", "As -4.28 -0.33 7.87 -0.07", "As -4.28 -0.33 3.86 -0.07", "Ga -2.66 3.73 1.95 0.08", "Ga -2.66 3.73 5.96 0.08"]}, "Ga core": {"period_ang": 4.01, "in_8.02_ang_of_line": {"rings_of_3_4_5_or_7_atoms": {"5": 2, "7": 6}, "atoms_without_their_four_usual_neighbours": {"Ga bonded to 3 As and 1 Ga": 4}}, "shortest_and_longest_bonds_ang": {"Ga–As": [2.41, 2.55], "Ga–Ga": [2.54, 2.54]}, "least_and_greatest_bond_angle_deg": [97, 135], "least_and_greatest_Voronoi_volume_percent_over_the_crystal's": [-5.5, 6.9], "electron's_potential_energy_around_it_over_the_far_atoms'_eV": 0.05, "atoms": ["Ga 1.09 0.76 1.48 0.00", "Ga 1.09 0.76 5.49 0.00", "Ga -1.27 0.75 4.56 0.00", "Ga -1.27 0.75 0.55 0.00", "As 2.18 -0.20 7.54 -0.05", "As 2.18 -0.20 3.53 -0.05", "As -2.36 -0.21 2.52 -0.06", "As -2.36 -0.21 6.53 -0.06", "Ga 1.81 -2.64 7.89 0.08", "Ga 1.81 -2.64 3.88 0.08", "Ga -1.93 -2.63 6.13 0.08", "Ga -1.93 -2.63 2.13 0.08", "As -0.62 -3.37 0.08 -0.08", "As -0.62 -3.37 4.09 -0.08", "As 1.54 3.14 1.91 -0.08", "As 1.54 3.14 5.92 -0.08", "As -1.77 3.12 0.09 -0.08", "As -1.77 3.12 4.09 -0.08", "Ga 0.47 4.01 7.95 0.07", "Ga 0.47 4.01 3.94 0.07", "As 2.96 -3.51 1.88 -0.07", "As 2.97 -3.51 5.89 -0.07", "Ga 4.56 0.57 7.77 0.08", "Ga 4.56 0.57 3.76 0.08"]}}, "notes_on_the_results": {"doubts": ["In r²SCAN this cell has little or no gap, so its energy and structure may depend on the few k-points along the line, and a hybrid's gap or moments there can be false.", "The DFT code warned of unstable_filling in the dielectric-dependent r²SCAN hybrid."]}, "run_times": ["r²SCAN relaxations of a clean dipole's atoms and cell, in the DFT code, 5 runs (288 atoms): 973 to 1,330 s each on 16 vCPUs (AMD EPYC).", "r²SCAN single point of a clean dipole, with a search for lower electronic states, in the DFT code (288 atoms): 43 s on one H200.", "HSE06 single point of a clean dipole, with a search for lower electronic states, in the DFT code (288 atoms): 83 s on one H100.", "dielectric-dependent r²SCAN hybrid single point of a clean dipole, with a search for lower electronic states, in the DFT code (288 atoms): 67 s on one H200.", "r²SCAN relaxations of the stacking fault alone, in the DFT code (12 atoms): 84 s on 8 vCPUs (AMD EPYC).", "a search for other forms of the cores, with the learned potential PET-MAD, 2 runs (288 atoms): 382 to 413 s each on 16 vCPUs (AMD EPYC, Intel Xeon).", "r²SCAN single point of the perfect supercell, with a search for lower electronic states, in the DFT code (288 atoms): 23 s on one H200.", "HSE06 single point of the perfect supercell, with a search for lower electronic states, in the DFT code (288 atoms): 30 s on one H200.", "dielectric-dependent r²SCAN hybrid single point of the perfect supercell, with a search for lower electronic states, in the DFT code (288 atoms): 36 s on one H200."]}